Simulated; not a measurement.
{"series": "Wet etching of Si(OH)₃–OSiH₃ by F⁻", "what_changes": "the number of explicit waters", "about": "These values are gathered from the members' own records, and the series may have further members that aren't given here. A pair of members is compared in the methods that have both. The methods disagree on it if two put it in opposite orders, each by more than any stated margin, and it's otherwise too close to tell if one is within that margin. Signs are counted likewise. A percentage is null where the mean size is within the margin. Agreement between methods doesn't show that they're right.", "quantities": [{"quantity": "the free-energy barrier at 25 °C, in kJ/mol, as the largest rise from the separate reactants, their complex or an intermediate", "methods_and_checks": ["Each cluster is a free molecule, whose name gives the bond that breaks after a dash, or as atoms 1 and 2 of its SMILES, and one step's rate isn't a film's etch rate. The functionals' values are def2-TZVPD single points by PySCF 2.15.1, in SMD water unless another continuum is named, on B3LYP-D4's structures, which a learned potential proposed, and with B3LYP-D4's vibrations. Any CCSD(T) is Psi4 1.11's DLPNO, with MP2's correction to the basis limit and ωB97M-V's solvation. The separate reactants are the cluster alone, and the etchant with its waters, each at 1 mol/L but for water, which is pure. Every method's barrier is along the path whose top is the lowest found by ωB97M-V, though it may start from a minimum beside that path, and every method's highest free energy is on that same path, which needn't be the lowest by the other methods. These calculations missed their check against measurements. ωB97M-V's barriers are 13 kJ/mol (17%) off on average for molecules in water, and order 49 of 53 clearly different pairs rightly, but its differences are about as far off as the measured ones are large. Against films' etch rates it's 27 kJ/mol (30%) off for Si, Ge and their compounds, and 44 (54%) too low for metals' oxides. It orders only 24 of 35 clear pairs of films rightly, and wrongly makes nitride faster than silica in dilute HF, and Ge slower than Si in H₂O₂.", {"for": ["no further water molecules", "1 further water molecule"], "about": "The continuum alone hydrates a small ion too weakly, so with few waters the separate reactants lie too high, by tens of kJ/mol where there are none, and the levels above them are too low. The barrier can still be much higher, with so little water to carry a proton or hydrate the group that leaves."}], "members": [{"member": "no further water molecules", "note": "Associative.", "ωB97M-V": 43.7, "PBE0-D3(BJ)": 37.9, "r²SCAN-D4": 38.5, "LC-ωPBE-D3(BJ)": 46.7, "CCSD(T)": 42.2, "ωB97M-V in C-PCM": 40.7}, {"member": "1 further water molecule", "note": "Associative.", "ωB97M-V": 39.7, "PBE0-D3(BJ)": 43.4, "r²SCAN-D4": 37.0, "LC-ωPBE-D3(BJ)": 45.8, "CCSD(T)": 39.7, "ωB97M-V in C-PCM": 38.4}, {"member": "2 further water molecules", "note": "Associative.", "ωB97M-V": 44.5, "PBE0-D3(BJ)": 51.3, "r²SCAN-D4": 45.9, "LC-ωPBE-D3(BJ)": 51.3, "CCSD(T)": 42.9, "ωB97M-V in C-PCM": 49.3}, {"member": "3 further water molecules", "note": "Associative.", "ωB97M-V": 57.1, "PBE0-D3(BJ)": 58.0, "r²SCAN-D4": 48.9, "LC-ωPBE-D3(BJ)": 68.0, "CCSD(T)": 59.6, "ωB97M-V in C-PCM": 52.3}, {"member": "4 further water molecules", "note": "Associative.", "ωB97M-V": 73.2, "PBE0-D3(BJ)": 72.5, "r²SCAN-D4": 61.5, "LC-ωPBE-D3(BJ)": 84.6, "CCSD(T)": 78.3, "ωB97M-V in C-PCM": 64.2}, {"member": "6 further water molecules", "note": "Associative.", "ωB97M-V": 75.9, "PBE0-D3(BJ)": 70.4, "r²SCAN-D4": 62.8, "ωB97M-V in C-PCM": 62.3}]}, {"quantity": "the path's highest free energy above the separate reactants at 25 °C, in kJ/mol", "methods_and_checks": ["Each cluster is a free molecule, whose name gives the bond that breaks after a dash, or as atoms 1 and 2 of its SMILES, and one step's rate isn't a film's etch rate. The functionals' values are def2-TZVPD single points by PySCF 2.15.1, in SMD water unless another continuum is named, on B3LYP-D4's structures, which a learned potential proposed, and with B3LYP-D4's vibrations. Any CCSD(T) is Psi4 1.11's DLPNO, with MP2's correction to the basis limit and ωB97M-V's solvation. The separate reactants are the cluster alone, and the etchant with its waters, each at 1 mol/L but for water, which is pure. Every method's barrier is along the path whose top is the lowest found by ωB97M-V, though it may start from a minimum beside that path, and every method's highest free energy is on that same path, which needn't be the lowest by the other methods. These calculations missed their check against measurements. ωB97M-V's barriers are 13 kJ/mol (17%) off on average for molecules in water, and order 49 of 53 clearly different pairs rightly, but its differences are about as far off as the measured ones are large. Against films' etch rates it's 27 kJ/mol (30%) off for Si, Ge and their compounds, and 44 (54%) too low for metals' oxides. It orders only 24 of 35 clear pairs of films rightly, and wrongly makes nitride faster than silica in dilute HF, and Ge slower than Si in H₂O₂.", {"for": ["no further water molecules", "1 further water molecule"], "about": "The continuum alone hydrates a small ion too weakly, so with few waters the separate reactants lie too high, by tens of kJ/mol where there are none, and the levels above them are too low. The barrier can still be much higher, with so little water to carry a proton or hydrate the group that leaves."}], "members": [{"member": "no further water molecules", "ωB97M-V": -10.6, "PBE0-D3(BJ)": -11.3, "r²SCAN-D4": -22.7, "LC-ωPBE-D3(BJ)": 1.9, "CCSD(T)": -15.2, "ωB97M-V in C-PCM": -8.1}, {"member": "1 further water molecule", "ωB97M-V": 20.8, "PBE0-D3(BJ)": 21.8, "r²SCAN-D4": 10.5, "LC-ωPBE-D3(BJ)": 32.3, "CCSD(T)": 18.8, "ωB97M-V in C-PCM": 17.9}, {"member": "2 further water molecules", "ωB97M-V": 41.1, "PBE0-D3(BJ)": 44.1, "r²SCAN-D4": 32.8, "LC-ωPBE-D3(BJ)": 51.3, "CCSD(T)": 41.6, "ωB97M-V in C-PCM": 40.3}, {"member": "3 further water molecules", "ωB97M-V": 57.1, "PBE0-D3(BJ)": 58.0, "r²SCAN-D4": 47.3, "LC-ωPBE-D3(BJ)": 68.0, "CCSD(T)": 59.6, "ωB97M-V in C-PCM": 52.3}, {"member": "4 further water molecules", "ωB97M-V": 73.2, "PBE0-D3(BJ)": 72.5, "r²SCAN-D4": 61.5, "LC-ωPBE-D3(BJ)": 84.6, "CCSD(T)": 78.3, "ωB97M-V in C-PCM": 64.2}, {"member": "6 further water molecules", "ωB97M-V": 75.9, "PBE0-D3(BJ)": 70.4, "r²SCAN-D4": 62.8, "ωB97M-V in C-PCM": 62.3}]}]}